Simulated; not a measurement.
{"reaction": "SiCl3(CH2CH2CH3) + Si(OH)2(OSiH3)2 → Si(OH)(OSiH3)2(OSiCl2(CH2CH2CH3)) + HCl", "site": "Si(OH)2(OSiH3)2 stands for a geminal silanol. The surface is silica.", "what": "Exchange. It breaks Si–Cl and H–O, and makes Si–O and H–Cl.", "about": "In area-selective deposition, unwanted growth often starts at a few sites or flaws of the surface that should stay bare. This is one first reaction at such a site, of a precursor, a fragment of one, an inhibitor, a co-reactant or a by-product. The second reactant is a small molecule that stands for one site of a surface, and its other groups only cap the bonds that would go on into the solid. It's free in the gas, so it lacks the solid's stiffness, crowding and neighbouring sites, and a cap that bends round and binds can set a value or a trend. Each molecule is taken as a monomer, though some dimerise, as many of Al's do. The entropies and rates are those of two free molecules, so they don't give a chance of sticking to a surface. The reaction was listed by rule, so the same pair may react faster in another way, and its molecules may never have been made. A complex may be held by a cap, and needn't be the lowest. Formulas show which atoms were joined at the start, and no multiple bonds.", "method": {"program": "PySCF 2.15.1, in Gaussian basis sets with density fitting. Elements beyond Kr have scalar-relativistic core potentials, and lighter ones no relativity.", "search": "The learned potential OrbMol-v2 searched each molecule's shapes, conformers and spins. It sought the path from random guesses with the bonds half made, and by drawing the free molecules together, and followed each saddle down on both sides. Isomers of one complex are taken to interconvert freely.", "structures": "The lowest few forms of each molecule and the lowest path's saddles were relaxed in ωB97X-D3(BJ), in def2-TZVP with def2-SVP on C and H. So were that path's intermediates, and the reactants' complex and the deepest one where the potential binds them by over 34 kJ/mol, in one whole spin. That functional also gave the harmonic vibrations (by finite differences), the dipoles, the Mayer bond orders and the Hirshfeld charges, whose free atoms are spherical, spin-restricted Hartree–Fock ones.", "energies": "Single points on those structures in def2-TZVPD, with no counterpoise correction. ωB97M-V is the main method, and each molecule has the spin that is lowest in it. Open shells are unrestricted, and so is a singlet saddle, pair's complex or molecule with a partly filled d shell, where ωB97X-D3(BJ) finds that lower. Those states were tested for stability only in that functional, from which the others start. The d⁰ molecules of Cr, Ru and Os were tested too, unless a doubt says otherwise, but are taken as open shells only where all four functionals prefer that by 8 kJ/mol or more, since exact exchange favours it. Other singlet molecules are restricted and untested. r²SCAN has no exact exchange, and usually puts barriers too low. Spin–orbit coupling is left out, but for the levels of free O, OH and halogen atoms, which are from separate first-order PBE0 runs in our DFT code.", "thermal_terms": "Ideal gases at 1 bar, of rigid rotors with unscaled harmonic vibrations, each in one conformer. The entropy of modes under about 100 cm⁻¹ is damped by Grimme's formula. All the methods share these terms.", "rates": "Transition-state theory from the free reactants over each saddle, with Eckart's tunnelling. That is in series with their meeting, as hard spheres 5 Å across, and with the products' parting, by detailed balance with such a meeting (or for a single product, with its falling apart at kT/h). They're forward rates, in the limit of high pressure, with any complex in a steady state. An error of 10 kJ/mol changes one eightfold at 300 °C. The shared entropies' error can be tenfold too, and isn't in the spread."}, "known_errors": ["Against measurements on small molecules, ωB97M-V missed three of our five marks. Its reaction enthalpies are off by 7 kJ/mol on average (8%) in 27 cases with no transition metal, which passed, and by 20 (24%) in 14 with one, which missed. Its 16 rates of abstraction are off threefold on average, which passed. Its 12 other rates are off twentyfold, and their changes between like cases by 106%, which missed. The worst are its only two of transition metals: Ti(NMe2)4 with NH3 is ten million times too slow, for no known reason, and Fe(CO)4 with H2, which changes spin, 20,000 times too fast. Its 20 activation energies are off by 7 kJ/mol (42%), which missed. In that order CCSD(T), which lacks that Ti case, is off by 6%, 16%, elevenfold, eightfold and 21%. Four more cases have no calculated rate. Nearly all the rates are of silanes and germanes, and none is of Mo, W, Ru, Rh or Ir, nor of an exchange between centres, a silylation, an addition to an oxo or a transfer of O.", "In 47 random cases with a rate, most of them small, a separate search from other random starts gave one over ten times higher in 1 (2%), by 300,000 times, and over ten times lower in 2.", "DFT refines only the potential's lowest saddle for a stage, unless that fails. ", "No site's model was checked against a measurement on a surface. So a small difference between two sites may be chance."], "molecules": {"SiCl3(CH2CH2CH3)": {"spin": "singlet", "reacting_bonds": ["Si–Cl 2.04 Å, order 1.20"], "charges_e": ["Si +0.36"], "dipole_D": 2.25, "symmetry_number": 1}, "Si(OH)2(OSiH3)2": {"spin": "singlet", "reacting_bonds": ["H–O 0.96 Å, order 0.93"], "dipole_D": 1.16, "symmetry_number": 1}, "Si(OH)(OSiH3)2(OSiCl2(CH2CH2CH3))": {"spin": "singlet", "reacting_bonds": ["Si–O 1.62 Å, order 1.21"], "charges_e": ["Si +0.44"], "dipole_D": 1.75, "symmetry_number": 1}, "HCl": {"spin": "singlet", "reacting_bonds": ["H–Cl 1.28 Å, order 0.99"], "dipole_D": 1.26, "symmetry_number": 1}}, "reaction_enthalpy_at_298_K_kJ_mol": {"ωB97M-V": -43.1, "PW6B95-D3(BJ)": -47.0, "PBE0-D3(BJ)": -37.7, "r²SCAN-D4": -39.2, "range": "9.3 kJ/mol, 22% of their mean size", "signs": "agree"}, "of_which_zero_point_kJ_mol": -7.5, "reaction_entropy_at_298_K_J_mol_K": -61.5, "ωB97M-V_reaction_free_energy_at_1_bar_kJ_mol": {"100 °C": -19.8, "200 °C": -13.1, "300 °C": -6.4, "400 °C": 0.3}, "paths": [{"whole_spin": "singlet", "tries": 224, "path": "The lowest found. A lower one may exist.", "stages": [{"saddle_between": "the reactants' complex and the products' complex, by descents on the potential, whose saddle is like this one", "imaginary_mode_cm-1": "197i", "enthalpy_over_the_free_reactants_at_298_K_kJ_mol": {"ωB97M-V": 47.3, "PW6B95-D3(BJ)": 42.8, "PBE0-D3(BJ)": 45.4, "r²SCAN-D4": 47.6, "range": "4.8 kJ/mol, 10% of their mean size", "signs": "agree"}, "of_which_zero_point_kJ_mol": 2.4, "entropy_at_298_K_J_mol_K": -230.4, "parting": ["Si–Cl 2.55 Å, order 0.54", "H–O 1.06 Å, order 0.63"], "forming": ["Si–O 1.75 Å, order 0.87", "H–Cl 1.76 Å, order 0.33"], "charge_on_the_first_reactants_atoms_e": -0.12, "structure_Å": "C 0.00 0.00 0.00; H -0.71 0.39 0.75; H -0.58 -0.27 -0.90; H 0.68 0.82 -0.27; C 0.78 -1.20 0.54; H 1.46 -1.58 -0.24; H 0.07 -2.02 0.78; C 1.60 -0.85 1.79; H 0.94 -0.47 2.59; H 2.34 -0.07 1.56; Si 2.47 -2.33 2.48; Cl 0.87 -3.19 3.61; Cl 4.29 -1.94 0.74; Cl 3.85 -2.14 3.95; O 2.63 -3.80 1.54; H 3.39 -3.45 0.90; Si 2.48 -5.46 1.91; O 3.43 -6.18 0.82; H 4.36 -6.32 1.05; O 3.01 -5.67 3.41; Si 2.48 -5.89 4.97; H 3.20 -7.07 5.49; H 1.02 -6.15 4.96; H 2.81 -4.69 5.77; O 0.97 -5.89 1.65; Si -0.65 -5.58 1.67; H -1.15 -5.61 3.06; H -0.91 -4.26 1.05; H -1.30 -6.64 0.87"}], "lowest_complexes_found": [{"what": "the reactants' complex", "enthalpy_over_the_free_reactants_at_298_K_kJ_mol": {"ωB97M-V": -25.1, "PW6B95-D3(BJ)": -29.5, "PBE0-D3(BJ)": -26.6, "r²SCAN-D4": -21.7, "range": "7.8 kJ/mol, 30% of their mean size", "signs": "agree"}, "entropy_at_298_K_J_mol_K": -183.3, "parting": ["Si–Cl 2.05 Å, order 1.14", "H–O 0.96 Å, order 0.92"], "forming": ["Si–O 4.32 Å, order 0.00", "H–Cl 2.64 Å, order 0.03"], "charge_on_the_first_reactants_atoms_e": 0.1}]}], "rates": {"°C": [100, 200, 300, 400], "log10_rate_constant_cm3_per_molecule_and_s": {"ωB97M-V": [-25.1, -23.5, -22.5, -21.7], "PW6B95-D3(BJ)": [-24.4, -23.0, -22.0, -21.3], "PBE0-D3(BJ)": [-24.8, -23.3, -22.3, -21.5], "r²SCAN-D4": [-25.1, -23.5, -22.5, -21.7], "range": [0.7, 0.5, 0.5, 0.4]}, "ωB97M-V_log10_chance_per_collision": [-15.5, -13.9, -12.9, -12.2], "ωB97M-V_limited_at_300_°C_by": "a saddle", "ωB97M-V_tunnelling_factor_at_the_highest_saddle": [1.0, 1.0, 1.0, 1.0]}, "doubts": ["Some of these results are doubtful; see the notes after them."], "notes_on_the_results": {"doubts": ["On the potential the singlet saddle's descent towards the reactants stops in a strained form, about 34 kJ/mol over them. The way between the two wasn't sought, so the barrier may be higher."]}, "run_times": ["search over shapes, conformers and spins, with the learned potential OrbMol-v2, 3 runs (2 to 15 atoms): 10 to 82 s each on 4 vCPUs (AMD EPYC).", "ωB97X-D3(BJ) relaxations and vibrations, and single points in four functionals, in PySCF, 2 runs (14 to 15 atoms): 528 to 1,181 s each on 8 vCPUs (AMD EPYC).", "search over shapes, conformers and spins, with the learned potential OrbMol-v2 (27 atoms): 152 s on 16 vCPUs (AMD EPYC).", "ωB97X-D3(BJ) relaxations and vibrations, and single points in four functionals, in PySCF (27 atoms): 2,558 s on 32 vCPUs (AMD EPYC).", "ωB97X-D3(BJ) relaxations and vibrations, and single points in four functionals, in PySCF (2 atoms): 8 s on 4 vCPUs (AMD EPYC).", "search for a reaction's path, with the learned potential OrbMol-v2, 2 runs (29 atoms): 967 to 1,136 s each on 16 vCPUs (AMD EPYC).", "ωB97X-D3(BJ) saddle search and vibrations, and single points in four functionals, in PySCF (29 atoms): 4,114 s on 32 vCPUs (AMD EPYC).", "ωB97X-D3(BJ) relaxation of a complex, its vibrations, and single points in four functionals, in PySCF (29 atoms): 3,461 s on 32 vCPUs (AMD EPYC)."]}